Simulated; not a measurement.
{"formula": "Sr6Au5As", "space_group": "Immm", "property": "orbital make-up of the electronic states", "method": {"name": "r²SCAN, with Löwdin's projections of the states", "program": "our DFT code", "known_error": "In our tests on 61 crystals, our DFT code and VASP agreed within 0.05 eV on a centre and 1 point on a share nine times in ten, but another choice of orbitals often changes a share by 10 to 60% of itself, and typically moves a centre by 0.1 eV, or by 0.3 for an early metal's d and 0.7 for a metal's p."}, "notes": ["Our DFT code projects the states on free atoms' orbitals, made orthogonal by Löwdin's method, and our own script averages over energy, so counts and shares are approximate.", "A shell's centre is the mean energy of the middle 80% of its filled states, over all its element's atoms, and its marks are the means around their 10% and 90% points. Its count includes its share of the bonds, so a formally empty shell has one too.", "Energies are from the Fermi level, and states are counted down to −12 eV, or −17 for As 4s and As 4p. A shell may have gaps between its marks, so its centre is a mean and needn't be a level. Weight in a distant band can pull a mark far out, and the centre too.", "Densities of states are of both spins, and are converged to about 5%, except beside narrow peaks and in dips. Those at the Fermi level are averaged over about 0.1 eV, so beside a steep edge they take in its tail.", "The rest of the states lies in shells that aren't named, such as most elements' outer s, or in no orbital, as between the atoms. Most metals' empty p shells aren't projected on, so their neighbours' counts and shares take in part of that weight.", "The empty d shell of Sr is projected on for the shares, and not for the counts.", "The d shell of Sr is wide enough to take in part of the neighbours' states, so its weight at the Fermi level can be too high.", "These states are calculated without spin–orbit coupling, which would split Au 5d."], "values": {"filled_shells": {"Au 5d": {"electrons_per_atom": 9.9, "centre_eV": -4.58, "lower_mark_eV": -5.0, "upper_mark_eV": -4.1}, "As 4s": {"electrons_per_atom": 1.8, "centre_eV": -10.27, "lower_mark_eV": -10.3, "upper_mark_eV": -8.9}, "As 4p": {"electrons_per_atom": 4.8, "centre_eV": -2.02, "lower_mark_eV": -3.6, "upper_mark_eV": -1.1}}, "states_at_the_fermi_level_per_eV_per_atom": 0.48, "mean_states_per_eV_per_atom_in_ranges_from_the_fermi_level": {"−1.5 to 0 eV": 0.27, "−0.3 to 0 eV": 0.48, "0 to 0.3 eV": 0.56, "0 to 1.5 eV": 0.5}, "shares_at_the_fermi_level_percent": {"Sr 4d": 59, "As 4p": 3, "Au 5d": 3, "the rest": 34}, "states_at_the_fermi_level_per_eV_per_atom_of_its_element": {"Sr 4d": 0.57, "Au 5d": 0.033, "As 4s": 0.018, "As 4p": 0.2}}, "structure": {"cell": {"a": 5.35, "b": 7.63, "c": 16.296}, "sites": [["Sr", "4g", 0, 0.2571, 0], ["Sr", "8l", 0, 0.2464, 0.3366], ["Au", "2b", 0, 0.5, 0.5], ["Au", "4i", 0, 0, 0.1657], ["Au", "4j", 0.5, 0, 0.3225], ["As", "2c", 0.5, 0.5, 0]], "relaxed_in": "r²SCAN", "starting_structure": "a guess, made by putting other elements into a known structure and scaling its cell"}, "ground_state": {"method": "r²SCAN", "program": "our DFT code", "energy_above_hull_meV_per_atom": 63, "magnetic_order": "none"}, "notes_on_the_results": {"notes": ["Within 1.5 eV of the Fermi level the density of states, per eV and atom and averaged over about 0.1 eV, is highest (0.62) at +0.35 eV. Within 1.5 eV of the Fermi level it is lowest (0.050) at −1.00 eV."]}, "run_times": {"this_property": ["Our DFT code, r²SCAN single point with density of states, 2 runs (12 atoms, 7×7×7 k-mesh, 13×13×13 k-mesh for the density of states): 71 to 86 s each on 16 vCPUs (AMD EPYC).", "Of these, the runs added for the analysis of the shells (methods run: r²SCAN) used 19 vCPU-minutes.", "Of these, the runs added for the analysis of the Fermi level (methods run: r²SCAN) used 23 vCPU-minutes.", "A calculation may also rest on runs that weren't added for it."]}}